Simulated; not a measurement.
{"formula": "Y2Zn3Al", "space_group": "Cm", "property": "Bader charges", "method": {"name": "r²SCAN, with Bader's analysis of the density", "program": "our DFT code", "known_error": "In our tests on over 100 crystals, our DFT code's and VASP's mean charges of an element differed by 0.01 e in the median, and by about 0.3 e at most, in perchlorates, where our DFT code's match a calculation with all the electrons."}, "notes": ["Sites are numbered by element in the order of the structure's list, and are given only where an element's atoms differ by 0.05 e or more.", "A Bader charge is not an oxidation state: in a salt it's usually smaller, and in an alloy it also counts how the atoms share the space.", "Our own script averages the atoms' charges, and gives any maximum of the density on a bond between two like atoms of a non-metal or metalloid to those atoms.", "Electrons between the atoms, as in an electride, count as an atom's unless the density has a maximum there."], "caution": "The crystal's structure or ground state is in some doubt; see the notes after the results.", "values": {"mean_charges_e": {"Y": 1.58, "Zn": -1.02, "Al": -0.11}, "charges_of_unlike_sites_e": {"Zn1": -0.81, "Zn2": -1.25, "Zn3": -0.99}, "mean_basin_volumes_Å3": {"Y": 16.8, "Zn": 22.3, "Al": 19.6}}, "structure": {"cell": {"a": 10.335, "b": 4.452, "c": 7.17, "beta": 133.23}, "sites": [["Y", "2a", 0, 0, 0], ["Y", "2a", 0.0679, 0, 0.5726], ["Zn", "2a", 0.3689, 0, 0.5714], ["Zn", "2a", 0.699, 0, 0.998], ["Zn", "2a", 0.7019, 0, 0.4033], ["Al", "2a", 0.3723, 0, 0.1721]], "relaxed_in": "r²SCAN", "starting_structure": "a guess, made by putting other elements into another crystal's structure, and relaxing or resizing it with learned potentials"}, "ground_state": {"method": "r²SCAN", "program": "our DFT code", "energy_above_hull_meV_per_atom": 0, "magnetic_order": "none"}, "notes_on_the_results": {"notes": ["The remaining notes are on the crystal's structure and ground state.", "Learned potentials relaxed some other structures of this formula and put them higher, and DFT didn't calculate them, so one may still be lower."]}, "run_times": {"this_property": ["Our DFT code, r²SCAN single point with Bader charges (6 atoms, 768 k-points): 39 s on 4 vCPUs (AMD EPYC)."]}}